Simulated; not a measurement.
{"subject": "The ideal tensile strength of the Σ7 (321)[-111] symmetric tilt boundary of Al (fcc), with Hg in place of Al", "series": ["Tensile strength of the Σ7 (321)[-111] symmetric tilt boundary of Al (fcc) with guests, at 3.4 atoms per nm²", "Tensile strength of grain boundaries of Al (fcc) with Hg"], "method": "Plane-wave PAW DFT in VASP 6.6.1 (our patched build, which its runs name), at 0 K, without vibrations or spin–orbit coupling. A periodic bicrystal is stretched along its boundaries' normal, with its width held at the bulk's and no shear strain, and its atoms are relaxed at each step. The strength is the highest normal stress on that path. r²SCAN, PBEsol and RPBE each have a path of their own, on their own lattice and with their own random shaking. The cell is too small for a crack or a dislocation to start locally, so this is an ideal strength, far above a real one. The cell has 52 sites, is 4.9 Å across at its narrowest, and has two equivalent boundaries about 14 Å apart. Their starting form was proposed by a search on potentials, relaxed by DFT in our DFT code, and scaled to VASP's lattice. Strains count from that clean cell's height. Each boundary has one Hg atom for every 0.30 nm², started at the site that was lowest for it in a wider cell, though another may be lower at this coverage. Whether so much would gather there isn't tested. A large guest's path starts compressed, and that of a small one on a site may start stretched. The clean boundary is pulled in the same cell, which may be wider than its smallest repeat, and so weaker. The steps are of 3% strain, until the stress has fallen by a fifth, or for three steps after its highest. A bicrystal goes on past such a fall while it has slid more than it has opened, and for up to six steps after its highest while its stress is rising again. Two more, of 1.5% and 0.75%, then start from the highest point so far, and from any earlier peak that it fell a fifth from. In a bicrystal they also start wherever a steep rise broke off, if it could have passed the highest stress by a tenth within them. Each step's start is shaken by 0.02 Å, and relaxed without symmetry, by an optimiser of ours, to 0.008 eV/Å, or until its stress is 30% under the highest. So a stress that is marked as not fully relaxed shows only where we stopped, and might have fallen to nothing. No test for saddles follows, and the highest point usually lies slightly past an instability. The datasets are Al and Hg, the cutoff is 450 eV, and the Gaussian smearing is 0.15 eV. The bicrystal's mesh is 7×9×2. Stresses are corrected for the basis's own (Pulay) stress, which was found from the bulk's energies, and is +0.0 GPa in r²SCAN. The k-points that are listed for the lattice's runs are counted before the crystal's symmetry reduced them. The paths have no spin.", "known_errors": "In our tests, other shaking and a finer k-mesh changed 15 strengths of six boundaries by a median 2%, but one by over 10% (Cu with Bi), and moved Cu's stresses before the peak by up to 9% of its strength, and Al's by about 5%. Merely rerunning an Ir boundary that rearranges changed its strength by up to 12%. Doubling the cell's narrow side lowered the strength of Mo's Σ5 (310) by 11%, and made the Σ3 (111) of Mo and W give way sooner too, but didn't change that of NiAl's Σ5 (310). A second code, our DFT code, with the unstretched cell's height and shear relaxed, gave seven r²SCAN strengths from 5% lower to 0.5% higher. ", "lab_check": "This sort passed its lab check, of the sign of a guest's effect in metals, but with no margin. By the median of two or three boundaries, r²SCAN had the right sign for 36 of 37 pairs of guest and metal that mechanical tests find embrittled, and for 4 of 6 that they find strengthened. Three of those six changes are within 2% of zero, and it wrongly has Th weaken Ir by about 30%. Two more pairs had too few values. Most of the measurements are loose, and the strengths' sizes are unchecked.", "doubts": ["Some of these results are doubtful; see the notes after them."], "the_clean_boundary": {"strain_percent_and_stress_GPa": {"r²SCAN": [[0.0], [6.0], [9.0, 7.1], [12.0, 8.4], [15.0, 9.4], [16.5, 9.4], [17.25, 6.2, "not fully relaxed"], [18.0, 6.5, "not fully relaxed"], [21.0, 6.0, "not fully relaxed"], [24.0, 6.3, "not fully relaxed"]], "PBEsol": [[0.0], [6.0], [9.0, 6.9], [12.0, 8.2], [15.0, 9.0], [18.0, 9.4], [18.75, 9.6], [19.5, 6.3, "not fully relaxed"], [21.0, 6.5, "not fully relaxed"]], "RPBE": [[0.0], [6.0], [9.0, 6.2], [12.0, 7.1], [15.0, 7.9], [15.75, 8.1], [16.5, 7.2], [18.0, 7.5], [21.0, 6.4], [24.0, 6.5], [27.0, 5.5, "not fully relaxed"]]}, "strength_GPa": {"r²SCAN": 9.4, "PBEsol": 9.6, "RPBE": 8.1}, "r²SCAN_at_the_highest_stress": {"mean_sideways_stress_GPa": 6.3, "shear_stress_on_the_plane_GPa": 0.0}, "r²SCAN_structures": {"most_stretched_bond": {"atoms": "Al–Al", "length_A": {"at_0_percent": 2.94, "at_the_highest_stress": 4.41}, "its_nearer_atom_from_a_boundary_A": 0.7}, "roomiest_hole": {"at_0_percent": {"radius_to_the_nearest_nucleus_A": 2.2, "that_atom's_first_distance_from_a_boundary_A": 1}, "at_the_highest_stress": {"radius_to_the_nearest_nucleus_A": 2.4, "that_atom's_first_distance_from_a_boundary_A": 2}, "at_24_percent_not_fully_relaxed": {"radius_to_the_nearest_nucleus_A": 3.4, "that_atom's_first_distance_from_a_boundary_A": 1}}, "largest_sideways_slip_between_neighbours_A": {"at_the_highest_stress": 0.7, "at_24_percent_not_fully_relaxed": 2.2}}}, "the_boundary_with_Hg": {"strain_percent_and_stress_GPa": {"r²SCAN": [[0.0, -1.7], [1.6], [6.0, 3.7], [9.0], [12.0, 6.4], [13.5, 7.0], [14.25, 7.3], [15.0, 5.8], [18.0, 4.4, "not fully relaxed"], [21.0, 4.4, "not fully relaxed"]], "PBEsol": [[0.0, -0.9], [2.0], [6.0, 4.2], [9.0], [12.0, 6.9], [15.0, 7.8], [18.0, 8.4], [19.5, 8.6], [20.25, 8.7], [21.0, 5.6, "not fully relaxed"]], "RPBE": [[0.0, -1.4], [1.1], [6.0, 2.8], [9.0], [12.0, 4.1], [15.0, 5.2], [16.5, 5.6], [17.25], [18.0, 5.2], [18.75, 5.2], [19.5, 4.1], [21.0, 4.2], [24.0, 3.3, "not fully relaxed"]]}, "last_stress_before_it_first_gave_way_GPa": {"RPBE": 2.8}, "strength_GPa": {"r²SCAN": 7.3, "PBEsol": 8.7, "RPBE": 5.7}, "r²SCAN_at_the_highest_stress": {"mean_sideways_stress_GPa": 4.7, "shear_stress_on_the_plane_GPa": 0.0}, "r²SCAN_structures": {"most_stretched_bond": {"atoms": "Al–Al", "length_A": {"at_0_percent": 2.79, "at_the_highest_stress": 4.17}, "its_nearer_atom_from_a_boundary_A": 0.8}, "roomiest_hole": {"at_0_percent": {"radius_to_the_nearest_nucleus_A": 2.3, "that_atom's_first_distance_from_a_boundary_A": 0}, "at_the_highest_stress": {"radius_to_the_nearest_nucleus_A": 2.5, "that_atom's_first_distance_from_a_boundary_A": 1}, "at_21_percent_not_fully_relaxed": {"radius_to_the_nearest_nucleus_A": 3.2, "that_atom's_first_distance_from_a_boundary_A": 1}}, "largest_sideways_slip_between_neighbours_A": {"at_the_highest_stress": 1.4, "at_21_percent_not_fully_relaxed": 2.3}}}, "result": {"strength_GPa": {"r²SCAN": 7.3, "PBEsol": 8.7, "RPBE": 5.7}, "change_from_the_clean_boundary_percent": {"r²SCAN": -22.1, "PBEsol": -9.3, "RPBE": -28.9}, "agreement": "The methods span 34% of the highest strength. In r²SCAN and RPBE it's weaker than the clean boundary. In PBEsol it's within 10% of the clean boundary, which is too close to tell. In r²SCAN, PBEsol and RPBE a boundary rearranged before its highest stress, so that comparison is less sure."}, "structure": {"about": "The bicrystal at its highest stress, relaxed in r²SCAN, in Cartesian Å. Its boundaries began near 0.5 and 0.0 of its height.", "cell": [[4.606, 4.308, 0.0], [-2.303, 4.308, 0.0], [0.0, 0.0, 32.671]], "atoms": ["Al 0.50 1.01 1.39", "Al 2.53 6.65 1.00", "Al 2.98 4.13 2.62", "Al 0.67 5.67 3.06", "Al 0.64 2.89 3.71", "Al -1.63 4.44 4.27", "Al 2.95 5.98 4.87", "Al 2.96 3.18 5.41", "Al 0.66 4.73 6.00", "Al 0.65 1.95 6.56", "Al -1.66 3.49 7.15", "Al 2.94 5.02 7.70", "Al 0.64 6.56 8.29", "Al 0.64 3.78 8.84", "Al 0.63 1.01 9.41", "Al -1.68 2.54 9.99", "Al 2.93 4.08 10.57", "Al 0.61 5.61 11.14", "Al 0.60 2.85 11.69", "Al -1.69 4.40 12.27", "Al 2.90 5.91 12.84", "Al 2.87 3.14 13.40", "Al 0.65 4.73 14.12", "Al 0.56 1.91 14.55", "Al -1.73 3.42 15.07", "Al 1.81 7.61 17.73", "Al -0.21 1.97 17.34", "Al -0.67 4.49 18.95", "Al 1.64 2.95 19.40", "Al 1.67 5.73 20.04", "Al 3.94 4.18 20.61", "Al -0.64 2.65 21.20", "Al -0.64 5.44 21.74", "Al 1.65 3.89 22.34", "Al 1.66 6.67 22.90", "Al 3.97 5.14 23.48", "Al -0.63 3.60 24.04", "Al 1.68 2.06 24.63", "Al 1.68 4.84 25.17", "Al 1.68 7.61 25.75", "Al 3.99 6.08 26.33", "Al -0.62 4.54 26.91", "Al 1.70 3.01 27.47", "Al 1.72 5.77 28.02", "Al 4.00 4.22 28.61", "Al -0.59 2.71 29.18", "Al -0.56 5.48 29.74", "Al 1.66 3.89 30.46", "Al 1.75 6.70 30.89", "Al 4.04 5.20 31.41", "Hg 1.67 4.68 16.83", "Hg 0.64 3.93 0.49"]}, "notes_on_the_results": {"doubts": ["In r²SCAN and PBEsol, the boundary with Hg left its starting form before its highest stress, as neighbours slid by over 1 Å, so that is a rearranged structure's.", "In RPBE, the boundary with Hg gave way in part before its highest stress, so that is a rearranged structure's, and may depend much on the steps and the shaking."]}, "run_times": ["r²SCAN stresses of the perfect crystal, for its lattice, in VASP (1 atoms): 55 s on 16 vCPUs (AMD EPYC).", "PBEsol stresses of the perfect crystal, for its lattice, in VASP (1 atoms): 21 s on 16 vCPUs (AMD EPYC).", "RPBE stresses of the perfect crystal, for its lattice, in VASP (1 atoms): 25 s on 16 vCPUs (Intel Xeon).", "r²SCAN relaxation in VASP, 21 runs (52 atoms): 1,430 to 9,429 s each on 32 vCPUs (AMD EPYC, Intel Xeon).", "PBEsol relaxation in VASP, 20 runs (52 atoms): 575 to 3,698 s each on 32 vCPUs (AMD EPYC, Intel Xeon).", "RPBE relaxation in VASP, 25 runs (52 atoms): 629 to 4,690 s each on 32 vCPUs (AMD EPYC, Intel Xeon)."]}